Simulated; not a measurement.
{"formula": "ScTe3", "space_group": "Cmcm", "property": "Bader charges", "method": {"name": "r²SCAN+rVV10, with Bader's analysis of the density", "program": "our DFT code", "known_error": "In our tests on over 100 crystals, our DFT code's and VASP's mean charges of an element differed by 0.01 e in the median, and by about 0.3 e at most, in perchlorates, where our DFT code's match a calculation with all the electrons."}, "notes": ["Sites are numbered by element in the order of the structure's list, and are given only where an element's atoms differ by 0.05 e or more.", "A Bader charge is not an oxidation state: in a salt it's usually smaller, and in an alloy it also counts how the atoms share the space.", "Our own script averages the atoms' charges, and gives any maximum of the density on a bond between two like atoms of a non-metal or metalloid to those atoms.", "Electrons between the atoms, as in an electride, count as an atom's unless the density has a maximum there.", "The values leave out spin–orbit coupling."], "values": {"mean_charges_e": {"Sc": 1.65, "Te": -0.55}, "charges_of_unlike_sites_e": {"Te1": -1.09, "Te2": -0.3, "Te3": -0.27}, "mean_basin_volumes_Å3": {"Sc": 12.4, "Te": 33.2}}, "structure": {"cell": {"a": 4.174, "b": 24.831, "c": 4.322}, "sites": [["Sc", "4c", 0, 0.1715, 0.25], ["Te", "4c", 0, 0.2925, 0.25], ["Te", "4c", 0, 0.5753, 0.25], ["Te", "4c", 0, 0.9247, 0.25]], "relaxed_in": "r²SCAN+rVV10", "starting_structure": "a guess, made by putting other elements into another crystal's structure, and relaxing or resizing it with learned potentials"}, "ground_state": {"method": "r²SCAN+rVV10", "program": "our DFT code", "energy_above_hull_meV_per_atom": 89, "magnetic_order": "none"}, "run_times": {"this_property": ["Our DFT code, r²SCAN+rVV10 single point with Bader charges (8 atoms, 480 k-points): 11 s on 16 vCPUs (AMD EPYC)."]}}